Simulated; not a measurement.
{"formula": "Fr2RbScAt6", "space_group": "Fm-3m", "property": "orbital make-up of the electronic states", "method": {"name": "r²SCAN+rVV10, with Löwdin's projections of the states", "program": "our DFT code", "known_error": "In our tests on 61 crystals, our DFT code and VASP agreed within 0.05 eV on a centre and 1 point on a share nine times in ten, but another choice of orbitals often changes a share by 10 to 60% of itself, and typically moves a centre by 0.1 eV, or by 0.3 for an early metal's d and 0.7 for a metal's p."}, "notes": ["Our DFT code projects the states on free atoms' orbitals, made orthogonal by Löwdin's method, and our own script averages over energy, so counts and shares are approximate.", "A shell's centre is the mean energy of the middle 80% of its filled states, over all its element's atoms, and its marks are the means around their 10% and 90% points. Its count includes its share of the bonds, so a formally empty shell has one too.", "Energies are from the valence-band top, and states are counted down to −17 eV. A shell may have gaps between its marks, so its centre is a mean and needn't be a level. Weight in a distant band can pull a mark far out, and the centre too.", "The shares of the highest filled and the lowest empty state are means over any states that are degenerate with them. Those within 0.3 eV can differ, since a flatter band nearby can outweigh that state.", "The rest of the states lies in shells that aren't named, such as most elements' outer s, or in no orbital, as between the atoms. Most metals' empty p shells aren't projected on, so their neighbours' counts and shares take in part of that weight.", "The d shell of Sc is wide enough to take in part of the neighbours' states, so its weight in the filled states can be too high.", "These states are calculated without spin–orbit coupling, which would split At 6p and Rb 4p.", "The remaining notes are on the crystal's structure and ground state.", "Nearly all the compounds of At and Fr from which the hull is built are copies of like elements' compounds, so a missing competing phase is likelier than usual.", "Spin–orbit coupling, left out unless a result names it, is strong in At. In our r²SCAN tests it raised four astatides' formation energies by 0.2 eV per At atom, lowered KAtF₄'s by as much, and narrowed the astatides' gaps by up to 0.9 eV.", "The gap in r²SCAN+rVV10 is typically 20 to 30% too narrow, by our tests.", "With spin–orbit coupling a gap in r²SCAN+rVV10 is usually too narrow, so it needn't be nearer the real one than the gap without."], "structure": {"cell": {"a": 12.798}, "sites": [["Fr", "8c", 0.25, 0.25, 0.25], ["Rb", "4a", 0, 0, 0], ["Sc", "4b", 0.5, 0.5, 0.5], ["At", "24e", 0.269, 0, 0]], "relaxed_in": "r²SCAN+rVV10", "starting_structure": "a guess, made by putting other elements into another crystal's structure, with its cell estimated from like compounds, by learned potentials and a fit to DFT's volumes"}, "values": {"filled_shells": {"Rb 4p": {"electrons_per_atom": 6.0, "centre_eV": -10.39, "lower_mark_eV": -10.4, "upper_mark_eV": -10.4}, "Sc 3d": {"electrons_per_atom": 1.6, "centre_eV": -1.72, "lower_mark_eV": -5.6, "upper_mark_eV": -1.5}, "At 6p": {"electrons_per_atom": 5.5, "centre_eV": -1.22, "lower_mark_eV": -2.3, "upper_mark_eV": -0.3}}, "shares_within_0.3_eV_of_the_valence_band_top_percent": {"At 6p": 99, "the rest": 1}, "shares_within_0.3_eV_of_the_conduction_band_bottom_percent": {"Sc 3d": 87, "At 6p": 9, "the rest": 5}, "shares_of_the_highest_filled_state_percent": {"At 6p": 100}, "shares_of_the_lowest_empty_state_percent": {"Sc 3d": 88, "At 6p": 4, "the rest": 8}}, "ground_state": {"method": "r²SCAN+rVV10", "program": "our DFT code", "energy_above_hull_meV_per_atom": 66, "magnetic_order": "none"}, "notes_on_the_results": {"notes": ["The highest energy at which Rb 4p holds most of the states is −10.37 eV, and the next band begins 3.40 eV above that."]}, "run_times": {"this_property": ["Our DFT code, r²SCAN+rVV10 single point with density of states (10 atoms, 4×4×4 k-mesh, 8×8×8 k-mesh for the density of states): 25 s on 16 vCPUs (Intel Xeon)."]}}